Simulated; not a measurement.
{"formula": "SrLa7", "space_group": "Fm-3m", "property": "plasma frequency and Fermi velocity", "method": {"name": "r²SCAN", "program": "The DFT code and BoltzTraP2 26.3.1", "known_error": "In our tests on 28 metals, its plasma frequencies missed the measured ones by 13% in the median and were mostly too high, most of all in the magnets Fe and FeSn, at 1.7 and 2.6 times the measured."}, "notes": ["BoltzTraP2 interpolated the bands from 1059 irreducible k-points. The sums over the Fermi surface are at 300 K, without spin–orbit coupling. The plasma frequency is Drude's, unscreened. All electrons are taken to have one mean free path λ, which isn't calculated. Correlations that make electrons heavier are left out."], "structure": {"cell": {"a": 10.746}, "sites": [["La", "4a", 0, 0, 0], ["La", "24d", 0, 0.25, 0.25], ["Sr", "4b", 0.5, 0.5, 0.5]], "relaxed_in": "r²SCAN", "starting_structure": "a guess, made by putting other elements into a known structure and scaling its cell"}, "values": {"plasma_frequency_eV": 2.68, "rms_fermi_velocity_1e5_m_per_s": 2.91, "resistivity_times_mean_free_path_1e-16_ohm_m2": 21.8}, "ground_state": {"method": "r²SCAN", "program": "dft", "energy_above_hull_meV_per_atom": 77, "magnetic_order": "none"}, "notes_on_the_results": {"notes": ["On their own k-mesh, these sums have 1.26 states per eV and atom at the Fermi level."]}, "run_times": {"this_property": ["r²SCAN single point with band energies, 3 runs (8 atoms, 6×6×6 k-mesh): from 11 s (bands at 16 k-points) to 32 s (bands at 72 k-points) on 4 vCPUs (AMD EPYC), summing to 59 s.", "r²SCAN single point with band energies, 8 runs (8 atoms, 6×6×6 k-mesh): from 11 s (bands at 165 k-points) to 56 s (bands at 320 k-points) on 16 vCPUs, summing to 3.5 min.", "BoltzTraP2, band interpolation and Boltzmann transport, 6 runs (8 atoms): from 5 s (13 bands, 16 irreducible k-points) to 26 s (14 bands, 1,059 irreducible k-points) on 4 vCPUs (AMD EPYC), summing to 57 s.", "Together these used 64 vCPU-minutes."]}}